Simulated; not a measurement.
{"formula": "AgTeO4", "space_group": "P2/m", "property": "effective masses", "method": {"name": "r²SCAN+rVV10 without spin–orbit coupling or phonons, as the bare bands' conductivity masses, averaged over each edge's carriers at 300 K", "program": "The DFT code and BoltzTraP2 26.3.1", "known_error": "We have no test on magnets or on bands as narrow as its holes', whose masses depend strongly on the functional, and whose real carriers often hop as small polarons."}, "notes": ["A carrier's mass is the harmonic mean over directions.", "The distance to the next band is the least at one k-point, among the states within 0.1 eV of the edge.", "The moments are held in their order, which a real crystal may have lost at 300 K. Another order, even of nearly the same energy, can halve or double a heavy mass.", "The remaining notes are on the crystal's structure and ground state.", "A non-collinear magnetic order, of which none was calculated, may be lower.", "Without a U, the gap in r²SCAN+rVV10 of a compound with moments on an open d shell can be several times too narrow.", "r²SCAN+rVV10 can choose the wrong magnetic order, or give one to a crystal that really has none."], "caution": "Some of these results are doubtful; see the notes after them.", "structure": {"cell": {"a": 5.078, "b": 3.079, "c": 5.085, "beta": 99.51}, "sites": [["Ag", "1a", 0, 0, 0], ["Te", "1h", 0.5, 0.5, 0.5], ["O", "2m", 0.3636, 0, 0.6888], ["O", "2n", 0.1797, 0.5, 0.2487]], "relaxed_in": "r²SCAN+rVV10", "starting_structure": "a guess, made by putting other elements into another crystal's structure, and relaxing or resizing it with learned potentials"}, "values": {"electron_mass_mₑ": 2.6, "electron_masses_by_direction_mₑ": {"along b": 1.3, "at 10° from [101]": 3.1, "at 10° from [10−1]": 14}, "electron_density_of_states_mass_mₑ": 5.9, "effective_density_of_conduction_states_at_300_K_per_cm3": 3.6e+20, "distance_to_the_next_conduction_band_of_its_spin_eV": 0.29, "hole_mass_mₑ": 9.2, "hole_masses_by_direction_mₑ": {"at 2° from [101]": 6.7, "along b": 6.8, "at 2° from [10−1]": 37}, "hole_density_of_states_mass_mₑ": 14, "effective_density_of_valence_states_at_300_K_per_cm3": 1.4e+21, "distance_to_the_next_valence_band_of_its_spin_eV": 0.2}, "ground_state": {"method": "r²SCAN+rVV10", "program": "dft", "energy_above_hull_meV_per_atom": 95, "magnetic_order": "antiferromagnetic"}, "notes_on_the_results": {"notes": ["The gap of these bands, 0.76 eV, is well under HSE06's, 1.88, so their edges may be other states than the real ones, or have other shapes.", "The magnetic cell is twice as large as the crystal's primitive cell. That folds the bands, so the next band can be the same one, brought from another wavevector.", "The remaining notes are on the crystal's structure and ground state.", "The crystal's relaxation began in space group Cmmm with 6 atoms in the primitive cell, and didn't keep that symmetry.", "The crystal lies 95 meV per atom above another structure of this formula, one built by analogy with a form of AgNpO₄, in space group P2_1/c."]}, "run_times": {"this_property": ["r²SCAN+rVV10 single point with band energies, 5 runs (12 atoms, 256 k-points, spin-polarised): from 9 s (bands at 267 k-points) to 24 s (bands at 95 k-points) on 16 vCPUs, summing to 73 s.", "BoltzTraP2, band interpolation and Boltzmann transport (12 atoms, 8 bands, 620 irreducible k-points): 10 s on 4 vCPUs (AMD EPYC).", "Together these used 20 vCPU-minutes."]}}